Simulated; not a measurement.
{"film": "WAl5", "about": "The clean faces of a conductor for atomic layer deposition.", "method": "Plane-wave PAW DFT, with no Hubbard U or spin–orbit coupling. rev-vdW-DF2 made the structures, and the other functionals are single points on those. Each energy had a search for lower electronic states, and is extrapolated to no smearing. optB88-vdW is close kin to rev-vdW-DF2, so their agreement shows little, and RPBE has no dispersion, which leaves layered and molecular crystals strained or unbound. Each slab is at least 12 Å thick, with the same ending on both sides and its middle held, and was shaken and relaxed in the face's smallest cell, so no larger reconstruction was searched. optB88-vdW and RPBE have spin on a slab only where rev-vdW-DF2 found a moment. Only up to nine faces with the smallest cells were tried, and none whose two sides can't be alike. Surface energies are at the middle of the range of chemical potentials, whose limits are where the film lies beside its neighbours among the solids that were calculated, by each functional's static energies. The indices are those of a cell with sides of 4.904, 4.904 and 8.863 Å.", "lab_check": "These surface energies and work functions haven't been checked against measurements.", "crystal_in_rev-vdW-DF2": {"space_group": "P6_322 (182)", "cell_of_the_indices": {"a_Å": 4.904, "b_Å": 4.904, "c_Å": 8.863, "alpha": 90.0, "beta": 90.0, "gamma": 120.0}}, "Al-poor_and_rich_neighbours": {"rev-vdW-DF2": ["WAl4", "WAl12"], "r²SCAN+rVV10": ["W", "Al"], "optB88-vdW": ["WAl4", "WAl12"], "RPBE": ["W", "WAl12"]}, "faces": [{"face": "(0001), ending 1", "outer_planes_as_cut_with_their_depths_in_Å": "Al3 0.0; Al2W 2.2; Al3 4.4; Al2W 6.6", "cell_in_Å²": 20.8, "surface_energy_in_J/m²": {"rev-vdW-DF2": 1.37, "r²SCAN+rVV10": 1.53, "optB88-vdW": 1.23, "RPBE": 1.12}, "rev-vdW-DF2_at_the_Al-poor_and_rich_limits": [1.45, 1.3], "work_function_in_eV": {"rev-vdW-DF2": 4.47, "r²SCAN+rVV10": 4.41, "optB88-vdW": 4.46, "RPBE": 4.25}, "largest_move_in_rev-vdW-DF2_in_Å": 0.13}, {"face": "(10-10), ending 2", "outer_planes_as_cut_with_their_depths_in_Å": "Al4 0.0; Al3W 1.4; Al3W 2.8; Al4 4.2", "cell_in_Å²": 43.5, "surface_energy_in_J/m²": {"rev-vdW-DF2": 1.5, "r²SCAN+rVV10": 1.68, "optB88-vdW": 1.35, "RPBE": 1.29}, "rev-vdW-DF2_at_the_Al-poor_and_rich_limits": [1.55, 1.45], "work_function_in_eV": {"rev-vdW-DF2": 3.95, "r²SCAN+rVV10": 3.88, "optB88-vdW": 3.96, "RPBE": 3.73}, "largest_move_in_rev-vdW-DF2_in_Å": 0.27}, {"face": "(10-11), ending 7", "outer_planes_as_cut_with_their_depths_in_Å": "Al 0.0; Al 0.3; Al 0.7; Al 1.0", "cell_in_Å²": 48.2, "surface_energy_in_J/m²": {"rev-vdW-DF2": 1.54, "r²SCAN+rVV10": 1.75, "optB88-vdW": 1.37, "RPBE": 1.35}, "rev-vdW-DF2_at_the_Al-poor_and_rich_limits": [1.64, 1.44], "work_function_in_eV": {"rev-vdW-DF2": 4.34, "r²SCAN+rVV10": 4.3, "optB88-vdW": 4.35, "RPBE": 4.13}, "largest_move_in_rev-vdW-DF2_in_Å": 0.22}, {"face": "(10-11), ending 9", "outer_planes_as_cut_with_their_depths_in_Å": "Al 0.0; Al 0.3; Al 0.6; Al 0.9", "cell_in_Å²": 48.2, "surface_energy_in_J/m²": {"rev-vdW-DF2": 1.58, "r²SCAN+rVV10": 1.8, "optB88-vdW": 1.41, "RPBE": 1.37}, "rev-vdW-DF2_at_the_Al-poor_and_rich_limits": [1.63, 1.52], "work_function_in_eV": {"rev-vdW-DF2": 4.49, "r²SCAN+rVV10": 4.46, "optB88-vdW": 4.5, "RPBE": 4.27}, "largest_move_in_rev-vdW-DF2_in_Å": 0.31}, {"face": "(10-11), ending 8", "outer_planes_as_cut_with_their_depths_in_Å": "Al 0.0; Al 0.3; Al 0.6; Al 1.0", "cell_in_Å²": 48.2, "surface_energy_in_J/m²": {"rev-vdW-DF2": 1.59, "r²SCAN+rVV10": 1.82, "optB88-vdW": 1.42, "RPBE": 1.39}, "rev-vdW-DF2_at_the_Al-poor_and_rich_limits": [1.67, 1.52], "work_function_in_eV": {"rev-vdW-DF2": 4.74, "r²SCAN+rVV10": 4.74, "optB88-vdW": 4.75, "RPBE": 4.53}, "largest_move_in_rev-vdW-DF2_in_Å": 0.28}, {"face": "(10-11), ending 12", "outer_planes_as_cut_with_their_depths_in_Å": "Al 0.0; Al 0.3; Al 0.6; Al 1.0", "cell_in_Å²": 48.2, "surface_energy_in_J/m²": {"rev-vdW-DF2": 1.59, "r²SCAN+rVV10": 1.81, "optB88-vdW": 1.44, "RPBE": 1.35}, "rev-vdW-DF2_at_the_Al-poor_and_rich_limits": [1.58, 1.6], "work_function_in_eV": {"rev-vdW-DF2": 4.34, "r²SCAN+rVV10": 4.28, "optB88-vdW": 4.35, "RPBE": 4.11}, "largest_move_in_rev-vdW-DF2_in_Å": 0.52}, {"face": "(10-11), ending 11", "outer_planes_as_cut_with_their_depths_in_Å": "Al 0.0; Al 0.3; Al 0.6; Al 1.0", "cell_in_Å²": 48.2, "surface_energy_in_J/m²": {"rev-vdW-DF2": 1.61, "r²SCAN+rVV10": 1.81, "optB88-vdW": 1.45, "RPBE": 1.37}, "rev-vdW-DF2_at_the_Al-poor_and_rich_limits": [1.62, 1.6], "work_function_in_eV": {"rev-vdW-DF2": 4.35, "r²SCAN+rVV10": 4.3, "optB88-vdW": 4.36, "RPBE": 4.13}, "largest_move_in_rev-vdW-DF2_in_Å": 0.42}, {"face": "(10-11), ending 10", "outer_planes_as_cut_with_their_depths_in_Å": "Al 0.0; Al 0.3; Al 0.6; Al 0.9", "cell_in_Å²": 48.2, "surface_energy_in_J/m²": {"rev-vdW-DF2": 1.65, "r²SCAN+rVV10": 1.89, "optB88-vdW": 1.48, "RPBE": 1.43}, "rev-vdW-DF2_at_the_Al-poor_and_rich_limits": [1.68, 1.62], "work_function_in_eV": {"rev-vdW-DF2": 4.72, "r²SCAN+rVV10": 4.71, "optB88-vdW": 4.73, "RPBE": 4.51}, "largest_move_in_rev-vdW-DF2_in_Å": 0.45}, {"face": "(10-12), ending 1", "outer_planes_as_cut_with_their_depths_in_Å": "Al2 0.0; Al2 0.5; Al2 1.0; AlW 1.5", "cell_in_Å²": 60.2, "surface_energy_in_J/m²": {"rev-vdW-DF2": 1.68, "r²SCAN+rVV10": 1.94, "optB88-vdW": 1.51, "RPBE": 1.48}, "rev-vdW-DF2_at_the_Al-poor_and_rich_limits": [1.74, 1.63], "work_function_in_eV": {"rev-vdW-DF2": 4.65, "r²SCAN+rVV10": 4.63, "optB88-vdW": 4.66, "RPBE": 4.43}, "largest_move_in_rev-vdW-DF2_in_Å": 0.37}, {"face": "(10-12), ending 2", "outer_planes_as_cut_with_their_depths_in_Å": "Al2 0.0; Al2 0.5; AlW 1.0; Al2 1.5", "cell_in_Å²": 60.2, "surface_energy_in_J/m²": {"rev-vdW-DF2": 1.71, "r²SCAN+rVV10": 1.96, "optB88-vdW": 1.55, "RPBE": 1.49}, "rev-vdW-DF2_at_the_Al-poor_and_rich_limits": [1.73, 1.69], "work_function_in_eV": {"rev-vdW-DF2": 4.39, "r²SCAN+rVV10": 4.36, "optB88-vdW": 4.41, "RPBE": 4.17}, "largest_move_in_rev-vdW-DF2_in_Å": 0.7}, {"face": "(10-11), ending 1", "outer_planes_as_cut_with_their_depths_in_Å": "Al 0.0; Al 0.3; Al 0.7; W 1.0", "cell_in_Å²": 48.2, "surface_energy_in_J/m²": {"rev-vdW-DF2": 1.75, "r²SCAN+rVV10": 2.02, "optB88-vdW": 1.59, "RPBE": 1.53}, "rev-vdW-DF2_at_the_Al-poor_and_rich_limits": [1.72, 1.79], "work_function_in_eV": {"rev-vdW-DF2": 4.42, "r²SCAN+rVV10": 4.38, "optB88-vdW": 4.43, "RPBE": 4.19}, "largest_move_in_rev-vdW-DF2_in_Å": 2.1, "doubt": "Its atoms moved far, so it's no longer the ending that was cut."}, {"face": "(10-12), ending 5", "outer_planes_as_cut_with_their_depths_in_Å": "Al2 0.0; AlW 0.5; Al2 1.0; Al2 1.5", "cell_in_Å²": 60.2, "surface_energy_in_J/m²": {"rev-vdW-DF2": 2.07, "r²SCAN+rVV10": 2.34, "optB88-vdW": 1.9, "RPBE": 1.84}, "rev-vdW-DF2_at_the_Al-poor_and_rich_limits": [2.08, 2.05], "work_function_in_eV": {"rev-vdW-DF2": 4.54, "r²SCAN+rVV10": 4.49, "optB88-vdW": 4.55, "RPBE": 4.3}, "largest_move_in_rev-vdW-DF2_in_Å": 0.32}, {"face": "(10-10), ending 3", "outer_planes_as_cut_with_their_depths_in_Å": "Al3W 0.0; Al3W 1.4; Al4 2.8; AlW 4.2", "cell_in_Å²": 43.5, "surface_energy_in_J/m²": {"rev-vdW-DF2": 2.09, "r²SCAN+rVV10": 2.32, "optB88-vdW": 1.95, "RPBE": 1.83}, "rev-vdW-DF2_at_the_Al-poor_and_rich_limits": [2.04, 2.14], "work_function_in_eV": {"rev-vdW-DF2": 4.34, "r²SCAN+rVV10": 4.23, "optB88-vdW": 4.34, "RPBE": 4.04}, "largest_move_in_rev-vdW-DF2_in_Å": 0.25}, {"face": "(10-11), ending 5", "outer_planes_as_cut_with_their_depths_in_Å": "Al 0.0; W 0.3; Al 0.6; Al 1.0", "cell_in_Å²": 48.2, "surface_energy_in_J/m²": {"rev-vdW-DF2": 2.11, "r²SCAN+rVV10": 2.37, "optB88-vdW": 1.95, "RPBE": 1.87}, "rev-vdW-DF2_at_the_Al-poor_and_rich_limits": [2.12, 2.1], "work_function_in_eV": {"rev-vdW-DF2": 4.22, "r²SCAN+rVV10": 4.11, "optB88-vdW": 4.23, "RPBE": 3.95}, "largest_move_in_rev-vdW-DF2_in_Å": 0.29}, {"face": "(0001), ending 2", "outer_planes_as_cut_with_their_depths_in_Å": "Al2W 0.0; Al3 2.2; Al2W 4.4; Al3 6.6", "cell_in_Å²": 20.8, "surface_energy_in_J/m²": {"rev-vdW-DF2": 2.13, "r²SCAN+rVV10": 2.37, "optB88-vdW": 2.0, "RPBE": 1.8}, "rev-vdW-DF2_at_the_Al-poor_and_rich_limits": [2.05, 2.2], "work_function_in_eV": {"rev-vdW-DF2": 4.44, "r²SCAN+rVV10": 4.33, "optB88-vdW": 4.43, "RPBE": 4.15}, "largest_move_in_rev-vdW-DF2_in_Å": 0.21}, {"face": "(10-11), ending 2", "outer_planes_as_cut_with_their_depths_in_Å": "Al 0.0; Al 0.3; W 0.6; Al 1.0", "cell_in_Å²": 48.2, "surface_energy_in_J/m²": {"rev-vdW-DF2": 2.13, "r²SCAN+rVV10": 2.41, "optB88-vdW": 1.98, "RPBE": 1.87}, "rev-vdW-DF2_at_the_Al-poor_and_rich_limits": [2.08, 2.19], "work_function_in_eV": {"rev-vdW-DF2": 4.3, "r²SCAN+rVV10": 4.19, "optB88-vdW": 4.31, "RPBE": 4.01}, "largest_move_in_rev-vdW-DF2_in_Å": 0.39}, {"face": "(10-12), ending 3", "outer_planes_as_cut_with_their_depths_in_Å": "Al2 0.0; AlW 0.5; Al2 1.0; AlW 1.5", "cell_in_Å²": 60.2, "surface_energy_in_J/m²": {"rev-vdW-DF2": 2.13, "r²SCAN+rVV10": 2.39, "optB88-vdW": 1.97, "RPBE": 1.88}, "rev-vdW-DF2_at_the_Al-poor_and_rich_limits": [2.11, 2.14], "work_function_in_eV": {"rev-vdW-DF2": 4.29, "r²SCAN+rVV10": 4.2, "optB88-vdW": 4.3, "RPBE": 4.03}, "largest_move_in_rev-vdW-DF2_in_Å": 0.35}, {"face": "(10-10), ending 1", "outer_planes_as_cut_with_their_depths_in_Å": "Al3W 0.0; Al4 1.4; Al3W 2.9; Al2 4.2", "cell_in_Å²": 43.5, "surface_energy_in_J/m²": {"rev-vdW-DF2": 2.14, "r²SCAN+rVV10": 2.4, "optB88-vdW": 1.98, "RPBE": 1.9}, "work_function_in_eV": {"rev-vdW-DF2": 4.29, "r²SCAN+rVV10": 4.2, "optB88-vdW": 4.29, "RPBE": 4.02}, "largest_move_in_rev-vdW-DF2_in_Å": 0.3}, {"face": "(10-12), ending 6", "outer_planes_as_cut_with_their_depths_in_Å": "AlW 0.0; Al2 0.5; Al2 1.0; Al2 1.5", "cell_in_Å²": 60.2, "surface_energy_in_J/m²": {"rev-vdW-DF2": 2.19, "r²SCAN+rVV10": 2.46, "optB88-vdW": 2.03, "RPBE": 1.93}, "rev-vdW-DF2_at_the_Al-poor_and_rich_limits": [2.17, 2.2], "work_function_in_eV": {"rev-vdW-DF2": 4.2, "r²SCAN+rVV10": 4.07, "optB88-vdW": 4.22, "RPBE": 3.91}, "largest_move_in_rev-vdW-DF2_in_Å": 0.26}, {"face": "(10-12), ending 4", "outer_planes_as_cut_with_their_depths_in_Å": "AlW 0.0; Al2 0.5; AlW 1.0; Al2 1.5", "cell_in_Å²": 60.2, "surface_energy_in_J/m²": {"rev-vdW-DF2": 2.33, "r²SCAN+rVV10": 2.62, "optB88-vdW": 2.17, "RPBE": 2.05}, "rev-vdW-DF2_at_the_Al-poor_and_rich_limits": [2.27, 2.38], "work_function_in_eV": {"rev-vdW-DF2": 4.43, "r²SCAN+rVV10": 4.34, "optB88-vdW": 4.44, "RPBE": 4.15}, "largest_move_in_rev-vdW-DF2_in_Å": 0.53}, {"face": "(10-11), ending 6", "outer_planes_as_cut_with_their_depths_in_Å": "W 0.0; Al 0.3; Al 0.6; Al 1.0", "cell_in_Å²": 48.2, "surface_energy_in_J/m²": {"rev-vdW-DF2": 2.34, "r²SCAN+rVV10": 2.61, "optB88-vdW": 2.18, "RPBE": 2.08}, "rev-vdW-DF2_at_the_Al-poor_and_rich_limits": [2.33, 2.35], "work_function_in_eV": {"rev-vdW-DF2": 4.35, "r²SCAN+rVV10": 4.24, "optB88-vdW": 4.36, "RPBE": 4.06}, "largest_move_in_rev-vdW-DF2_in_Å": 0.33, "magnetic_in": ["r²SCAN+rVV10"]}, {"face": "(10-11), ending 3", "outer_planes_as_cut_with_their_depths_in_Å": "Al 0.0; W 0.3; Al 0.6; W 0.9", "cell_in_Å²": 48.2, "surface_energy_in_J/m²": {"rev-vdW-DF2": 2.53, "r²SCAN+rVV10": 2.84, "optB88-vdW": 2.38, "RPBE": 2.24}, "rev-vdW-DF2_at_the_Al-poor_and_rich_limits": [2.45, 2.61], "work_function_in_eV": {"rev-vdW-DF2": 4.45, "r²SCAN+rVV10": 4.37, "optB88-vdW": 4.46, "RPBE": 4.17}, "largest_move_in_rev-vdW-DF2_in_Å": 0.3}, {"face": "(10-11), ending 4", "outer_planes_as_cut_with_their_depths_in_Å": "W 0.0; Al 0.3; W 0.6; Al 0.9", "cell_in_Å²": 48.2, "surface_energy_in_J/m²": {"rev-vdW-DF2": 2.87, "r²SCAN+rVV10": 3.2, "optB88-vdW": 2.73, "RPBE": 2.57}, "rev-vdW-DF2_at_the_Al-poor_and_rich_limits": [2.77, 2.97], "work_function_in_eV": {"rev-vdW-DF2": 4.17, "r²SCAN+rVV10": 3.98, "optB88-vdW": 4.17, "RPBE": 3.82}, "largest_move_in_rev-vdW-DF2_in_Å": 0.3}], "lowest": {"rev-vdW-DF2": "(0001), ending 1", "r²SCAN+rVV10": "(0001), ending 1", "optB88-vdW": "(0001), ending 1", "RPBE": "(0001), ending 1"}, "lowest_slab_in_rev-vdW-DF2": {"cell": {"a_Å": 4.904, "b_Å": 4.904, "c_Å": 27.0, "alpha": 90.0, "beta": 90.0, "gamma": 120.0}, "fractional_positions": "Al 0.3504 0.0163 0.2181; Al 0.9831 0.3338 0.2181; Al 0.6657 0.6491 0.2181; Al 0.9998 0.9997 0.3043; Al 0.3331 0.6664 0.3017; W 0.6664 0.3330 0.3064; Al 0.3355 0.3379 0.3862; Al 0.0024 0.6642 0.3862; Al 0.6618 0.9973 0.3862; Al 0.0000 0.0000 0.4684; Al 0.6667 0.3333 0.4684; W 0.3333 0.6667 0.4684; Al 0.3354 0.9974 0.5506; Al 0.0023 0.3380 0.5506; Al 0.6618 0.6644 0.5506; Al 0.9996 0.9998 0.6325; Al 0.3330 0.6665 0.6351; W 0.6662 0.3331 0.6304; Al 0.3503 0.3339 0.7188; Al 0.9830 0.6492 0.7187; Al 0.6656 0.0164 0.7188"}, "run_times": ["rev-vdW-DF2 relaxation of a slab, 23 runs (21 to 58 atoms): 25 to 129 s each on 16 vCPUs (AMD EPYC, Intel Xeon).", "rev-vdW-DF2 single point, with a search for lower electronic states, 23 runs (21 to 58 atoms): 36 to 384 s each on 16 vCPUs (AMD EPYC, Intel Xeon).", "r²SCAN+rVV10 single point, with a search for lower electronic states, 23 runs (21 to 58 atoms): 87 to 1,055 s each on 16 vCPUs (AMD EPYC, Intel Xeon).", "optB88-vdW single point, with a search for lower electronic states, 23 runs (21 to 58 atoms): 13 to 95 s each on 16 vCPUs (AMD EPYC, Intel Xeon).", "RPBE single point, with a search for lower electronic states, 23 runs (21 to 58 atoms): 10 to 44 s each on 16 vCPUs (AMD EPYC, Intel Xeon)."]}